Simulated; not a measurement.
{"formula": "LaCm(PO4)2", "space_group": "I-4m2", "property": "effective masses", "method": {"name": "r²SCAN without spin–orbit coupling or phonons, as the bare bands' conductivity masses, averaged over each edge's carriers at 300 K", "program": "Our DFT code and BoltzTraP2 26.3.1"}, "notes": ["A carrier's mass is the harmonic mean over directions.", "The distance to the next band is the least at one k-point, among the states within 0.1 eV of the edge.", "A density-of-states mass is that of one band with both spins which would hold as many carriers.", "The moments are held in their order, which a real crystal may have lost at 300 K. Another order, even of nearly the same energy, can halve or double a heavy mass.", "Values are capped at 50 mₑ. A heavier mass is only rough, and the interpolation's noise can make it far too light.", "In reality an actinide's 5f bands are much changed by spin–orbit coupling and by correlation, which are left out, so the figures for any edge that is made of them are only a rough guide.", "Coordinates of k are in the reciprocal axes of the conventional cell.", "The remaining notes are on the crystal's structure and ground state.", "Nearly all the compounds of Cm from which the hull is built are copies of like elements' compounds, so a missing competing phase is likelier than usual.", "The gap in r²SCAN is typically 20 to 30% too narrow, by our tests.", "With spin–orbit coupling a gap in r²SCAN is usually too narrow, so it needn't be nearer the real one than the gap without.", "r²SCAN can choose the wrong magnetic order, or give one to a crystal that really has none."], "caution": "Some of these results are doubtful; see the notes after them.", "structure": {"cell": {"a": 7.155, "c": 6.266}, "sites": [["La", "2a", 0, 0, 0], ["Cm", "2c", 0, 0.5, 0.25], ["P", "2b", 0, 0, 0.5], ["P", "2d", 0, 0.5, 0.75], ["O", "8i", 0.1718, 0, 0.6496], ["O", "8i", 0.3312, 0, 0.0968]], "relaxed_in": "r²SCAN", "starting_structure": "a guess, made by putting other elements into another crystal's structure, with its cell estimated from like compounds, by learned potentials and a fit to DFT's volumes"}, "values": {"electron_mass_mₑ": "over 50", "electron_masses_by_direction_mₑ": {"in the ab plane": "over 50", "along c": "over 50"}, "electron_density_of_states_mass_mₑ": 37, "effective_density_of_conduction_states_at_300_K_per_cm3": 5.5e+21, "conduction_bottom_at": "zone-boundary point k = (0.5, 0, 0.5)", "distance_to_the_next_conduction_band_of_its_spin_eV": 0.0, "distance_to_the_conduction_bottom_of_the_other_spin_eV": 0.81, "hole_mass_mₑ": 11, "hole_masses_by_direction_mₑ": {"in the ab plane": 24, "along c": 5.5}, "hole_density_of_states_mass_mₑ": 12, "effective_density_of_valence_states_at_300_K_per_cm3": 1e+21, "valence_top_at": "zone-boundary point k = (0.5, 0.5, 0)", "distance_to_the_next_valence_band_of_its_spin_eV": 0.0, "distance_to_the_valence_top_of_the_other_spin_eV": 0.43}, "ground_state": {"method": "r²SCAN", "program": "our DFT code", "energy_above_hull_meV_per_atom": 31, "magnetic_order": "ferromagnetic", "kind_of_order_is_decided_in_this_method": false}, "repeats": [{"of": "a calculation of effective masses", "report": ["Carrier masses, on the structure that our DFT code relaxed, by BoltzTraP2 on VASP's bands in r²SCAN without spin–orbit coupling, whose gap is 4.79 eV. They are averaged over the carriers in all of a band edge's valleys at 300 K, with one relaxation time. Below, k is in the reciprocal axes of the conventional cell.", "Electrons, whose edge lies at Γ: 22.1 mₑ in the ab plane and 20.5 along c, with a harmonic mean of 21.5. Their density-of-states mass, that of one band with both spins which would hold as many carriers as all their valleys do, is 15.0 mₑ. At the edge's own wavevector, the next band of its spin lies 0.12 eV higher. Among the states within 0.1 eV of the edge, that vertical distance falls to zero. The other spin's edge lies about 0.37 eV higher.", "Holes, whose edge lies at the zone-boundary point k = (0.5, 0.5, 0): 31.9 mₑ in the ab plane and 4.22 along c, with a harmonic mean of 10.0. Their density-of-states mass, that of one band with both spins which would hold as many carriers as all their valleys do, is 10.0 mₑ. At the edge's own wavevector, the next band of its spin lies 0.11 eV lower. Among the states within 0.1 eV of the edge, that vertical distance falls to zero. The other spin's edge lies about 0.70 eV lower.", "Each run chooses its own uniform k-mesh, which here has 343 points, so part of any difference from another run may be the mesh's.", "In reality an actinide's 5f bands are much changed by spin–orbit coupling and by correlation, which are left out, so the figures for any edge that is made of them are only a rough guide."], "run_times": {"this_calculation": ["BoltzTraP2, band interpolation and Boltzmann transport (12 atoms, 15 bands, 186 irreducible k-points): 13 s on 4 vCPUs (AMD EPYC)."]}}], "notes_on_the_results": {"notes": ["Electrons, whose edge lies at the zone-boundary point k = (0.5, 0, 0.5): 77 mₑ in the ab plane and 68 along c, with a harmonic mean of 73. Their density-of-states mass, that of one band with both spins which would hold as many carriers as all their valleys do, is 36.6 mₑ. At the edge's own wavevector, the next band of its spin lies 0.02 eV higher. Among the states within 0.1 eV of the edge, that vertical distance falls to zero. The other spin's edge lies about 0.81 eV higher.", "HSE06 puts the conduction bottom at Γ, so the electrons' masses may differ from these.", "HSE06 puts the valence top near k = (0, 0, 0.5), so the holes' masses may differ from these.", "The remaining notes are on the crystal's structure and ground state.", "The magnetic order is undecided, since the lowest states are too close to rank with confidence.", "The gap depends on the order: in r²SCAN and on the same k-points, another state, with opposed spins and no net moment, has a gap that is 0.07 eV wider."], "on_the_method": {"known_error": "We have no test on magnets or on bands as narrow as its electrons' and holes', whose masses depend strongly on the functional, and whose real carriers often hop as small polarons."}}, "run_times": {"this_property": ["Our DFT code, r²SCAN single point with band energies, 4 runs (12 atoms, 256 k-points, spin-polarised): from 35 s (bands at 40 k-points) to 88 s (bands at 320 k-points) on 16 vCPUs (Intel Xeon), summing to 4.5 min.", "Our DFT code, r²SCAN single point with band energies (12 atoms, 256 k-points, bands at 4 k-points, spin-polarised): 2.0 min on 4 vCPUs (Intel Xeon).", "BoltzTraP2, band interpolation and Boltzmann transport (12 atoms, 16 bands, 223 irreducible k-points): 11 s on 4 vCPUs (AMD EPYC).", "Together these used 80 vCPU-minutes."]}}